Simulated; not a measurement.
{"series": "Thermal ALD from MoO2Cl2 and SiH4 and then H2", "what_changes": "the film or its face", "about": "These values are gathered from the members' own records, and the series may have further members that aren't given here. A pair of members is compared in the methods that have both. The methods disagree on it if two put it in opposite orders, each by more than any stated margin, and it's otherwise too close to tell if one is within that margin. Signs are counted likewise. A percentage is null where the mean size is within the margin. Agreement between methods doesn't show that they're right.", "quantities": [{"quantity": "the lowest temperature at which the film grows, limited or not, in K", "methods_and_checks": ["Our own mean-field simulations of thermal ALD on one face of the film, every 25 °C from 50 to 650 °C, with rate constants from plane-wave DFT: rev-vdW-DF2's structures and vibrations, and each functional's single points. Doses are 10 Pa of the precursor for 2 s and 100 Pa of each co-reactant for 10 s. optB88-vdW is close kin to rev-vdW-DF2, and RPBE has no dispersion, which can give a molecule a false barrier to landing. The model has only the film's own surface and buries free carbon only where a quantity says so, so it can miss the decomposition that ends a real window. It assumes that by-products never return, so that an uphill cycle can run, that a dose of Si or B limits itself, and that just one layer of a compound film can react in a cycle, and mixes freely. It also assumes that H and a co-reactant's own species don't crowd the precursor's, though in DFT's layers they do. Many windows rest on that, so a note gives rev-vdW-DF2's value with shared crowding where it differs. Each cycle has its own list of steps, whose choice can change a carbon-bearing precursor's growth hundreds of times, and decide whether there is any. A full layer can jam, since a step's products need their whole size in it, which can give a false lack of growth. Growth can be very sensitive to those sizes: making one residue 7% smaller cut one cycle's a hundredfold, and giving fragments that differ only in H their own sizes, in place of one, moved some onsets by over 200 K, in several functionals alike. Growth counts as the film's where it's near its composition, the precursor doesn't go on depositing with its residues, and no one foreign solid stays favoured, with over one atom a nm² of its foreign elements on the face, through all the doses (in unlimited growth, the precursor's) of the last cycle, or of most of the last ones where they swing. One usually is after some dose, so a real film may be impure. Growth doesn't count as self-limited where a longer dose of the precursor, or of a co-reactant with Al or Zn, was found to raise the deposit steeply, to several layers. All four functionals put every checked deposition from a halide, a carbonyl or RuO4 too far uphill, by about half of its enthalpy's mean size, so a lack of growth, or etching, may be false even where they agree. This model missed our pass mark against published processes (70% of each outcome right, and temperatures within 50 K, better than guessing their median and 75% in order). So did an earlier version, whose cases guided its changes. It ran at its own doses, on flat faces, and is fitted to no case, but wasn't built blind to any. Growth counted, self-limited or not, at any temperature that the paper tried, unless one foreign solid stayed favoured. The figures are rev-vdW-DF2's. Its new cases are too few for a pass. Of 6 processes that grew the metal, it grew it in 3, but all of those are just old cases with one more dose. In 6 that grew an oxide or a nitride, it grew no metal, but nothing else either. For 7 precursors, its temperatures of decomposition were a mean 219 K from the published ones (42% of the absolute temperature; +162 K with its sign), or 120 K (23%; +40 K) if their carbon can become graphite, against 85 K for guessing their median. Many of the published ones are only upper bounds, and one is disputed. On the old cases, which are no test of the changes, it grew the metal in 19 of the 24 that did (RPBE in 4, and rev-vdW-DF2 in 2 if every adsorbate crowds every other), and wrongly in 3 of the 11 that didn't. It was off by 78 K (16%; +58 K) in 18 lowest reported temperatures of growth, against 47 K for guessing, and by 267 K (50%; +255 K) in 8 of decomposition, or 126 K (24%; +37 K) with graphite, against 86 K. Temperatures outside 50 to 650 °C count as those ends, and without graphite 9 of the 15 precursors didn't decompose below 650 °C. Most of the processes that grew the metal burn the ligands of Ru, Rh or Ir, and none confirms the model's growth from a chloride, or of a silicide or an aluminide. The model also missed our pass mark on published processes for Co, Cu, Ni, Pt, W and four nitrides, with no silicide or aluminide among them. They were listed beforehand, but the model was then changed after runs on closely related cycles, and a few weren't calculated. In rev-vdW-DF2 it grew the metal in 13 of 15 that did (7 if every adsorbate crowds every other, and 4 in RPBE), though two of those were only a Cu precursor's own decomposition. The count stayed at 13 until more of nitrogen's steps were added, which made it 14, but that came after these results had been seen, so the gain is no test. It grew the metal in just 2 of 12 more that had been set aside as poorer tests. It grew a conducting nitride in 2 of 10 that did, and only from 450 °C. Of 28 that gave an oxide, another nitride or nothing, it wrongly grew the conductor in 11 (4 with that crowding), and nothing in 14. With O₂ or O₃ as the only co-reactant, all 12 processes of Co, Cu, Ni and W really gave oxides, but it gave the metal in 7. It was off by a mean 122 K (23% of the absolute temperature; +89 K with its sign) in 11 lowest reported temperatures of growth, most of all on the nitrides, against 79 K for guessing their median. In 11 temperatures of decomposition, many only bounds and none on Cu or Ni, it was off by 264 K (51%; +264 K), or 135 K (26%; +84 K) with graphite, against 66 K. Those figures count as 650 °C the 2 that didn't grow below that, and the 7 that didn't decompose (1 with graphite)."], "members": [{"member": "Mo₃Si(110)", "note": "None up to 923 K in rev-vdW-DF2, r²SCAN+rVV10, optB88-vdW and RPBE. SiO leaves as fast as its vapour pressure in the model allows at 550 to 650 °C in rev-vdW-DF2; 550 to 650 °C in optB88-vdW; 425 to 550 °C in RPBE. That rate is an upper bound, and the pressure can be several powers of ten off, so any etching, onset or end of growth there is unsure. At 150 °C in optB88-vdW the cycles don't settle, but swing, and their mean is given. Such swings need the model's uniform layer, and may not be real. In rev-vdW-DF2 at 400 °C a dose converts or removes nearly all of the main solid in the one layer within reach, so with a deeper reach it might go on. Near or below the simulated amounts of O*, DFT's layers rebuild the face or react, so their saturation is unsure, and a real face may go on reacting."}, {"member": "Mo₅Si₃(110)", "note": "None up to 923 K in rev-vdW-DF2, r²SCAN+rVV10, optB88-vdW and RPBE. MoOCl2 or SiO leaves as fast as its vapour pressure in the model allows at 550 to 650 °C in rev-vdW-DF2; 350 °C in r²SCAN+rVV10; 550 to 650 °C in optB88-vdW; 425 to 550 °C in RPBE. That rate is an upper bound, and the pressure can be several powers of ten off, so any etching, onset or end of growth there is unsure. Near or below the simulated amounts of O*, DFT's layers rebuild the face or react, so their saturation is unsure, and a real face may go on reacting."}, {"member": "hexagonal MoSi₂(10-11)", "note": "None up to 923 K in rev-vdW-DF2, r²SCAN+rVV10 and optB88-vdW. The cycles already deposit from 848 K in rev-vdW-DF2 (solid SiO2), 848 K in optB88-vdW (solid SiO2) and 698 K in RPBE (solid SiO2), and only the favouring of that solid keeps this from counting. How much of it would form wasn't calculated. SiO leaves as fast as its vapour pressure in the model allows at 550 to 650 °C in rev-vdW-DF2; 550 to 650 °C in optB88-vdW; 425 to 525 °C in RPBE. That rate is an upper bound, and the pressure can be several powers of ten off, so any etching, onset or end of growth there is unsure. Near or below the simulated amounts of O*, DFT's layers rebuild the face or react, so their saturation is unsure, and a real face may go on reacting.", "RPBE": 773.0}, {"member": "tetragonal MoSi₂(110)", "note": "None up to 923 K in r²SCAN+rVV10. The cycles already deposit from 498 K in rev-vdW-DF2 (solid SiO2), 573 K in r²SCAN+rVV10 (solid SiO2), 573 K in optB88-vdW (solid SiO2) and 498 K in RPBE (solid SiO2), and only the favouring of that solid keeps this from counting. How much of it would form wasn't calculated. MoO2Cl or SiO leaves as fast as its vapour pressure in the model allows at 450 and 550 to 650 °C in rev-vdW-DF2; 500 to 525 °C in r²SCAN+rVV10; 500 and 550 to 650 °C in optB88-vdW; 425 to 550 °C in RPBE. That rate is an upper bound, and the pressure can be several powers of ten off, so any etching, onset or end of growth there is unsure. In rev-vdW-DF2 at 400 °C a dose converts or removes nearly all of the main solid in the one layer within reach, so with a deeper reach it might go on.", "rev-vdW-DF2": 898.0, "optB88-vdW": 923.0, "RPBE": 773.0}, {"member": "tetragonal MoSi₂(112)", "note": "None up to 923 K in r²SCAN+rVV10 and RPBE. With shared crowding, none. The cycles already deposit from 848 K in rev-vdW-DF2 (solid SiO2) and 848 K in optB88-vdW (solid SiO2), and only the favouring of that solid keeps this from counting. How much of it would form wasn't calculated. SiO leaves as fast as its vapour pressure in the model allows at 550 to 650 °C in rev-vdW-DF2; 550 to 650 °C in optB88-vdW; 425 to 475 °C in RPBE. That rate is an upper bound, and the pressure can be several powers of ten off, so any etching, onset or end of growth there is unsure. Near or below the simulated amounts of O*, DFT's layers rebuild the face or react, so their saturation is unsure, and a real face may go on reacting.", "rev-vdW-DF2": 923.0, "optB88-vdW": 923.0}], "agreement": {"margin": 25.0, "all methods but RPBE": {"on_each_member's_sign": {"agree": 2, "disagree": 0}, "on_each_pair's_order": {"agree": 0, "disagree": 0, "too_close_to_tell": 1}}, "all methods": {"on_each_member's_sign": {"agree": 2, "disagree": 0}, "on_each_pair's_order": {"agree": 0, "disagree": 0, "too_close_to_tell": 1}}, "optB88-vdW against rev-vdW-DF2": {"on_each_member's_sign": {"agree": 2, "disagree": 0}, "on_each_pair's_order": {"agree": 0, "disagree": 0, "too_close_to_tell": 1}, "mean_difference": 12.5, "mean_absolute_difference_as_percent_of_the_mean_size": 1.4, "mean_absolute_difference_in_changes_between_members_as_percent_of_their_mean_size": null}}}, {"quantity": "the width of the film's window of self-limited growth up to 400 °C, in K (25 for each temperature in it)", "methods_and_checks": ["Our own mean-field simulations of thermal ALD on one face of the film, every 25 °C from 50 to 650 °C, with rate constants from plane-wave DFT: rev-vdW-DF2's structures and vibrations, and each functional's single points. Doses are 10 Pa of the precursor for 2 s and 100 Pa of each co-reactant for 10 s. optB88-vdW is close kin to rev-vdW-DF2, and RPBE has no dispersion, which can give a molecule a false barrier to landing. The model has only the film's own surface and buries free carbon only where a quantity says so, so it can miss the decomposition that ends a real window. It assumes that by-products never return, so that an uphill cycle can run, that a dose of Si or B limits itself, and that just one layer of a compound film can react in a cycle, and mixes freely. It also assumes that H and a co-reactant's own species don't crowd the precursor's, though in DFT's layers they do. Many windows rest on that, so a note gives rev-vdW-DF2's value with shared crowding where it differs. Each cycle has its own list of steps, whose choice can change a carbon-bearing precursor's growth hundreds of times, and decide whether there is any. A full layer can jam, since a step's products need their whole size in it, which can give a false lack of growth. Growth can be very sensitive to those sizes: making one residue 7% smaller cut one cycle's a hundredfold, and giving fragments that differ only in H their own sizes, in place of one, moved some onsets by over 200 K, in several functionals alike. Growth counts as the film's where it's near its composition, the precursor doesn't go on depositing with its residues, and no one foreign solid stays favoured, with over one atom a nm² of its foreign elements on the face, through all the doses (in unlimited growth, the precursor's) of the last cycle, or of most of the last ones where they swing. One usually is after some dose, so a real film may be impure. Growth doesn't count as self-limited where a longer dose of the precursor, or of a co-reactant with Al or Zn, was found to raise the deposit steeply, to several layers. All four functionals put every checked deposition from a halide, a carbonyl or RuO4 too far uphill, by about half of its enthalpy's mean size, so a lack of growth, or etching, may be false even where they agree. This model missed our pass mark against published processes (70% of each outcome right, and temperatures within 50 K, better than guessing their median and 75% in order). So did an earlier version, whose cases guided its changes. It ran at its own doses, on flat faces, and is fitted to no case, but wasn't built blind to any. Growth counted, self-limited or not, at any temperature that the paper tried, unless one foreign solid stayed favoured. The figures are rev-vdW-DF2's. Its new cases are too few for a pass. Of 6 processes that grew the metal, it grew it in 3, but all of those are just old cases with one more dose. In 6 that grew an oxide or a nitride, it grew no metal, but nothing else either. For 7 precursors, its temperatures of decomposition were a mean 219 K from the published ones (42% of the absolute temperature; +162 K with its sign), or 120 K (23%; +40 K) if their carbon can become graphite, against 85 K for guessing their median. Many of the published ones are only upper bounds, and one is disputed. On the old cases, which are no test of the changes, it grew the metal in 19 of the 24 that did (RPBE in 4, and rev-vdW-DF2 in 2 if every adsorbate crowds every other), and wrongly in 3 of the 11 that didn't. It was off by 78 K (16%; +58 K) in 18 lowest reported temperatures of growth, against 47 K for guessing, and by 267 K (50%; +255 K) in 8 of decomposition, or 126 K (24%; +37 K) with graphite, against 86 K. Temperatures outside 50 to 650 °C count as those ends, and without graphite 9 of the 15 precursors didn't decompose below 650 °C. Most of the processes that grew the metal burn the ligands of Ru, Rh or Ir, and none confirms the model's growth from a chloride, or of a silicide or an aluminide. The model also missed our pass mark on published processes for Co, Cu, Ni, Pt, W and four nitrides, with no silicide or aluminide among them. They were listed beforehand, but the model was then changed after runs on closely related cycles, and a few weren't calculated. In rev-vdW-DF2 it grew the metal in 13 of 15 that did (7 if every adsorbate crowds every other, and 4 in RPBE), though two of those were only a Cu precursor's own decomposition. The count stayed at 13 until more of nitrogen's steps were added, which made it 14, but that came after these results had been seen, so the gain is no test. It grew the metal in just 2 of 12 more that had been set aside as poorer tests. It grew a conducting nitride in 2 of 10 that did, and only from 450 °C. Of 28 that gave an oxide, another nitride or nothing, it wrongly grew the conductor in 11 (4 with that crowding), and nothing in 14. With O₂ or O₃ as the only co-reactant, all 12 processes of Co, Cu, Ni and W really gave oxides, but it gave the metal in 7. It was off by a mean 122 K (23% of the absolute temperature; +89 K with its sign) in 11 lowest reported temperatures of growth, most of all on the nitrides, against 79 K for guessing their median. In 11 temperatures of decomposition, many only bounds and none on Cu or Ni, it was off by 264 K (51%; +264 K), or 135 K (26%; +84 K) with graphite, against 66 K. Those figures count as 650 °C the 2 that didn't grow below that, and the 7 that didn't decompose (1 with graphite)."], "members": [{"member": "Mo₃Si(110)", "note": "SiO leaves as fast as its vapour pressure in the model allows at 550 to 650 °C in rev-vdW-DF2; 550 to 650 °C in optB88-vdW; 425 to 550 °C in RPBE. That rate is an upper bound, and the pressure can be several powers of ten off, so any etching, onset or end of growth there is unsure. At 150 °C in optB88-vdW the cycles don't settle, but swing, and their mean is given. Such swings need the model's uniform layer, and may not be real. In rev-vdW-DF2 at 400 °C a dose converts or removes nearly all of the main solid in the one layer within reach, so with a deeper reach it might go on. Near or below the simulated amounts of O*, DFT's layers rebuild the face or react, so their saturation is unsure, and a real face may go on reacting.", "rev-vdW-DF2": 0.0, "r²SCAN+rVV10": 0.0, "optB88-vdW": 0.0, "RPBE": 0.0}, {"member": "Mo₅Si₃(110)", "note": "MoOCl2 or SiO leaves as fast as its vapour pressure in the model allows at 550 to 650 °C in rev-vdW-DF2; 350 °C in r²SCAN+rVV10; 550 to 650 °C in optB88-vdW; 425 to 550 °C in RPBE. That rate is an upper bound, and the pressure can be several powers of ten off, so any etching, onset or end of growth there is unsure. Near or below the simulated amounts of O*, DFT's layers rebuild the face or react, so their saturation is unsure, and a real face may go on reacting.", "rev-vdW-DF2": 0.0, "r²SCAN+rVV10": 0.0, "optB88-vdW": 0.0, "RPBE": 0.0}, {"member": "hexagonal MoSi₂(10-11)", "note": "SiO leaves as fast as its vapour pressure in the model allows at 550 to 650 °C in rev-vdW-DF2; 550 to 650 °C in optB88-vdW; 425 to 525 °C in RPBE. That rate is an upper bound, and the pressure can be several powers of ten off, so any etching, onset or end of growth there is unsure. Near or below the simulated amounts of O*, DFT's layers rebuild the face or react, so their saturation is unsure, and a real face may go on reacting.", "rev-vdW-DF2": 0.0, "r²SCAN+rVV10": 0.0, "optB88-vdW": 0.0, "RPBE": 0.0}, {"member": "tetragonal MoSi₂(110)", "note": "MoO2Cl or SiO leaves as fast as its vapour pressure in the model allows at 450 and 550 to 650 °C in rev-vdW-DF2; 500 to 525 °C in r²SCAN+rVV10; 500 and 550 to 650 °C in optB88-vdW; 425 to 550 °C in RPBE. That rate is an upper bound, and the pressure can be several powers of ten off, so any etching, onset or end of growth there is unsure. In rev-vdW-DF2 at 400 °C a dose converts or removes nearly all of the main solid in the one layer within reach, so with a deeper reach it might go on.", "rev-vdW-DF2": 0.0, "r²SCAN+rVV10": 0.0, "optB88-vdW": 0.0, "RPBE": 0.0}, {"member": "tetragonal MoSi₂(112)", "note": "SiO leaves as fast as its vapour pressure in the model allows at 550 to 650 °C in rev-vdW-DF2; 550 to 650 °C in optB88-vdW; 425 to 475 °C in RPBE. That rate is an upper bound, and the pressure can be several powers of ten off, so any etching, onset or end of growth there is unsure. Near or below the simulated amounts of O*, DFT's layers rebuild the face or react, so their saturation is unsure, and a real face may go on reacting.", "rev-vdW-DF2": 0.0, "r²SCAN+rVV10": 0.0, "optB88-vdW": 0.0, "RPBE": 0.0}], "agreement": {"margin": 25.0, "all methods but RPBE": {"on_each_member's_sign": {"agree": 0, "disagree": 0, "too_close_to_tell": 5}, "on_each_pair's_order": {"agree": 0, "disagree": 0, "too_close_to_tell": 10}}, "all methods": {"on_each_member's_sign": {"agree": 0, "disagree": 0, "too_close_to_tell": 5}, "on_each_pair's_order": {"agree": 0, "disagree": 0, "too_close_to_tell": 10}}, "r²SCAN+rVV10 against rev-vdW-DF2": {"on_each_member's_sign": {"agree": 0, "disagree": 0, "too_close_to_tell": 5}, "on_each_pair's_order": {"agree": 0, "disagree": 0, "too_close_to_tell": 10}, "mean_difference": 0.0, "mean_absolute_difference_as_percent_of_the_mean_size": null, "mean_absolute_difference_in_changes_between_members_as_percent_of_their_mean_size": null}, "optB88-vdW against rev-vdW-DF2": {"on_each_member's_sign": {"agree": 0, "disagree": 0, "too_close_to_tell": 5}, "on_each_pair's_order": {"agree": 0, "disagree": 0, "too_close_to_tell": 10}, "mean_difference": 0.0, "mean_absolute_difference_as_percent_of_the_mean_size": null, "mean_absolute_difference_in_changes_between_members_as_percent_of_their_mean_size": null}, "RPBE against rev-vdW-DF2": {"on_each_member's_sign": {"agree": 0, "disagree": 0, "too_close_to_tell": 5}, "on_each_pair's_order": {"agree": 0, "disagree": 0, "too_close_to_tell": 10}, "mean_difference": 0.0, "mean_absolute_difference_as_percent_of_the_mean_size": null, "mean_absolute_difference_in_changes_between_members_as_percent_of_their_mean_size": null}}}]}